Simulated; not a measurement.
{"property": "local vibrational modes of a defect", "host": "zinc-blende GaAs", "formula": "GaAs", "defect": "Si on a site of As paired with Si on a site of As", "symbol": "Si_As–Si_As", "charge": "0", "method": "Plane-wave PAW DFT in VASP 6.6.1, in the meta-GGA r²SCAN, was to relax the defect in a supercell, of 64 sites with a 2×2×2 k-mesh, and find its modes by finite displacements. The form and spin that it starts from were the lowest at this charge in HSE06, in a search of many sites, shapes and spins in our DFT code, on an earlier build, in which this charge is stable for some Fermi levels. That leaves out states whose carrier spreads into the host's bands. Such a search misses a lower form in about 4% of cases.", "no_result_in_r²SCAN_in_that_cell": "Its highest filled level and its lowest empty one nearly coincide. So it has no wavenumbers here, which doesn't show that the real defect lacks local modes.", "run_times": ["r²SCAN relaxation, force constants and local modes, in VASP, with no result: 763 s on 32 vCPUs (Intel Xeon)."]}